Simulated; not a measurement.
{"subject": "Diffusion of S in place of Si, with one Si vacancy, along the Σ5 (310)[001] symmetric tilt boundary of CoSi2 (fluorite)", "series": ["Vacancies, alone or with a guest, diffusing along the Σ5 (310)[001] symmetric tilt boundary of CoSi2 (fluorite), in which the moving element changes", "Diffusion of S in place of Si, with one Si vacancy, along grain boundaries of CoSi2 (fluorite), in which the boundary changes"], "method": "Plane-wave PAW r²SCAN, at a cutoff of 510 eV, with no spin–orbit coupling, zero-point energy, tunnelling or entropy. The periodic cell has 174 sites and one defect, 8.4 Å from its images. Its size is fixed, as are the atoms at its second boundary, 12.4 Å away. The perfect crystal's cell has 96 sites, and meshes that are about as dense. A learned potential proposed the defect's forms and the hops between them, some of several atoms at once, within about 4.5 Å of the boundary. An optimiser of ours then relaxed on r²SCAN's forces the forms that might be lowest, and the forms and saddles of the lowest routes, aiming at 0.03 eV/Å, on 4 k-points and with a Gaussian smearing of 0.25 eV. Those runs had no spin. It passed by those of the host's hops that the potential, corrected by the case's DFT results, put about 0.3 eV or more under their route's top. For some lesser hop it found only a path that stays under the route's top, and no saddle. Hops in which atoms pass from site to site in a ring round the cell, or that take an antisite about half its width from the rest of the defect, were left out. Each relaxed hop was traced from end to end, in steps that move no atom by more than about 1 Å, so a short one may have no points but its ends and its top. No frequencies were calculated. Each energy is a single point on 26 k-points, with a search for lower electronic states, extrapolated from a smearing of 0.15 eV. There the program solves a few k-points and interpolates to the rest, and the search's trials take a coarser mesh. The other methods are such single points on r²SCAN's deciding structures, on 26 k-points, scaled to their own volume of CoSi2: PBEsol (390 eV, lengths × 0.9993) and RPBE (390 eV, lengths × 1.0144). Lengths, charges and moments are r²SCAN's. A route is a chain of hops that carries S on without end, at least partly along the named direction, and its migration barrier is its highest point over that defect's lowest form. A guest and its vacancy or extra atom travel together, within about half the cell's width, so routes on which they part are left out. Of the host's atoms only Si was sent from site to site, so forms and routes with antisites weren't sought, though any that turned up count. They could raise or lower the barrier. Each migration barrier counts from the lowest state in its own cell, so where the boundary binds the mover it can have a higher one than the crystal and still carry more.", "known_errors": "In random cases without a gap, a second search, twice as hard and on another potential, changed the easiest direction's value by 0.03 eV on average (2% of the mean value), and by over 0.1 eV in 4 of 32, and the other direction's by 0.02 eV on average (1% of the mean value), and by over 0.1 eV in 3 of 32. In tests, mostly of metals' grain boundaries, a new search in a cell of about twice the area changed the easiest direction's value by 0.15 eV on average (8% of the mean value), and by over 0.1 eV in 7 of 12, and the other direction's by 0.13 eV on average (6% of the mean value), and by over 0.1 eV in 3 of 11. One ordered boundary or interface at 0 K isn't a real one, which is more disordered and has many routes. ", "lab_check": "Too few measurements could be compared to pass or fail our migration barriers in conducting compounds. The mean error of r²SCAN was 1.56 eV for 3 loosely measured activation energies of guests in films of TiN (205% of their size, with all of ours too high). Such measurements disagree widely, and a film may have open gaps between its grains.", "clean_boundary": {"method": "r²SCAN", "crystal": "fluorite", "sigma": 5, "disorientation_deg": 36.87, "energy_J_m2": 1.29, "excess_volume_A": 0.22, "roomiest_hole_radius_A": 2.49, "roomiest_hole_radius_in_the_bulk_A": 2.3, "repeat_in_coincidence_cells": 2, "found_by": "A search of 6,984 trials on interatomic potentials, ranked by the learned PET-MAD, varied the grains' slide, the boundary's number of atoms and its repeat, at the crystal's composition. r²SCAN relaxed the lowest candidates, and this is the lowest of those that ended soundly, or the simplest that ties with it. Another form lies within 3% of its energy."}, "doubts": ["At the boundary a lone Si vacancy's lowest form has antisites in r²SCAN. Those weren't sought systematically beside the guest, so the pair may be only metastable, and its values don't compare with that vacancy's."], "in_the_perfect_crystal": [{"defect": "S in place of Si, with one Si vacancy", "searched": {"PET-MAD": {"starts": 97, "forms": 7, "paths": 15}, "r²SCAN": {"forms": 2, "paths": 2}}, "forms": [{"form": "A", "S": {"neighbours_A": {"Co": [2.19, 2.19, 2.21, 2.21], "Si": [2.73, 2.73, 2.73, 2.73, 2.81]}, "next_atom_beyond_those_A": 3.69, "Voronoi_volume_A3": 13.9, "from_the_nearest_Si_site_A": 0.05, "Bader_charge_e": -0.68}, "emptiest_Si_site_before_it_was_emptied": {"neighbours_A": {"Co": [2.3, 2.3, 2.3, 2.3], "Si": [2.66, 2.66, 2.66, 2.66, 2.66, 2.66]}, "next_atom_beyond_those_A": 3.76, "Voronoi_volume_A3": 13.5}, "nearest_atom_to_that_site_now_A": 2.16, "S_to_that_A": 2.61, "over_the_lowest_form_eV": {"r²SCAN": 0.0}}], "main_hops": [{"hop": 1, "between_forms": ["A", "one that isn't listed"], "atoms_that_move_A": [["Si", 2.75]], "Si_at_the_top": {"neighbours_A": {"Co": [2.13, 2.15]}, "next_atom_beyond_those_A": 2.55, "Voronoi_volume_A3": 15.5, "Bader_charge_e": 0.75}, "top_over_the_lowest_form_eV": {"r²SCAN": 2.04}}, {"hop": 2, "between_forms": ["A", "A"], "atoms_that_move_A": [["S", 2.56]], "S_at_the_top": {"neighbours_A": {"Co": [2.11, 2.11]}, "next_atom_beyond_those_A": 2.46, "Voronoi_volume_A3": 15.0, "Bader_charge_e": -0.64}, "top_over_its_two_ends_eV": {"r²SCAN": [2.08, 2.08]}, "top_over_the_lowest_form_eV": {"r²SCAN": 2.08}}], "lowest_route_in_any_direction": {"hops_in_a_repeat": 6, "repeat_A": 3.76, "highest_hop": 2, "migration_barrier_eV": {"r²SCAN": 2.08, "PBEsol": 1.86, "RPBE": 1.73}}}], "at_the_boundary": [{"defect": "S in place of Si, with one Si vacancy", "searched": {"PET-MAD": {"starts": 687, "forms": 525, "paths": 709}, "r²SCAN": {"forms": 46, "paths": 32, "further_tops_looked_at": 22}}, "forms": [{"form": "A", "S": {"height_A": 1.12, "neighbours_A": {"Co": [2.13], "Si": [2.31, 2.34, 2.51, 2.51]}, "next_atom_beyond_those_A": 2.92, "Voronoi_volume_A3": 15.2, "from_the_nearest_Si_site_A": 0.19, "Bader_charge_e": -1.26}, "emptiest_Si_site_before_it_was_emptied": {"height_A": 0.02, "neighbours_A": {"Co": [2.24, 2.26, 2.27], "Si": [2.42, 2.46, 2.46, 2.66]}, "next_atom_beyond_those_A": 2.93, "Voronoi_volume_A3": 13.5}, "nearest_atom_to_that_site_now_A": 2.21, "S_to_that_A": 3.59, "over_the_lowest_form_eV": {"r²SCAN": 0.0}}, {"form": "B", "S": {"height_A": 0.38, "neighbours_A": {"Co": [2.2, 2.32, 2.51], "Si": [2.36, 2.63]}, "next_atom_beyond_those_A": 2.94, "Voronoi_volume_A3": 17.2, "from_the_nearest_Si_site_A": 0.48, "Bader_charge_e": -0.84, "moment_muB": -0.01}, "emptiest_Si_site_before_it_was_emptied": {"height_A": 1.97, "neighbours_A": {"Co": [2.28, 2.29, 2.46, 2.53], "Si": [2.43, 2.59, 2.63, 2.64, 2.69, 2.77]}, "next_atom_beyond_those_A": 3.72, "Voronoi_volume_A3": 13.7}, "nearest_atom_to_that_site_now_A": 2.04, "S_to_that_A": 2.04, "host_atoms_well_off_their_sites": 1, "over_the_lowest_form_eV": {"r²SCAN": 1.73}}, {"form": "C", "S": {"height_A": 1.3, "neighbours_A": {"Co": [2.16, 2.16, 2.18, 2.19], "Si": [2.52, 2.68, 2.74]}, "next_atom_beyond_those_A": 3.24, "Voronoi_volume_A3": 13.7, "from_the_nearest_Si_site_A": 0.31, "Bader_charge_e": -0.72}, "emptiest_Si_site_before_it_was_emptied": {"height_A": 1.23, "neighbours_A": {"Co": [2.22, 2.29, 2.37], "Si": [2.41, 2.53, 2.54, 2.58, 2.62, 2.8]}, "next_atom_beyond_those_A": 3.51, "Voronoi_volume_A3": 13.5}, "nearest_atom_to_that_site_now_A": 2.21, "S_to_that_A": 2.21, "over_the_lowest_form_eV": {"r²SCAN": 1.89}}, {"form": "D", "S": {"height_A": 1.84, "neighbours_A": {"Co": [2.24, 2.31, 2.32], "Si": [2.54, 2.63, 2.77, 2.79, 2.91]}, "next_atom_beyond_those_A": 3.5, "Voronoi_volume_A3": 17.2, "from_the_nearest_Si_site_A": 0.14, "Bader_charge_e": -0.72, "moment_muB": -0.0}, "emptiest_Si_site_before_it_was_emptied": {"height_A": 0.01, "neighbours_A": {"Co": [2.25, 2.26, 2.31, 2.32], "Si": [2.42, 2.43, 2.67]}, "next_atom_beyond_those_A": 3.09, "Voronoi_volume_A3": 13.7}, "nearest_atom_to_that_site_now_A": 2.19, "S_to_that_A": 2.3, "host_atoms_well_off_their_sites": 1, "over_the_lowest_form_eV": {"r²SCAN": 2.16}}, {"form": "E", "S": {"height_A": 1.26, "neighbours_A": {"Co": [2.14, 2.18, 2.18, 2.24]}, "next_atom_beyond_those_A": 2.52, "Voronoi_volume_A3": 12.8, "from_the_nearest_Si_site_A": 0.13, "Bader_charge_e": -0.77}, "emptiest_Si_site_before_it_was_emptied": {"height_A": 0.07, "neighbours_A": {"Co": [2.33, 2.35, 2.37, 2.4], "Si": [2.46, 2.58, 2.67, 2.9, 2.9, 2.95]}, "next_atom_beyond_those_A": 3.34, "Voronoi_volume_A3": 13.3}, "nearest_atom_to_that_site_now_A": 2.31, "S_to_that_A": 3.26, "over_the_lowest_form_eV": {"r²SCAN": 2.27}}, {"form": "F", "S": {"height_A": 0.25, "neighbours_A": {"Co": [2.18, 2.36, 2.37, 2.42], "Si": [2.36]}, "next_atom_beyond_those_A": 2.94, "Voronoi_volume_A3": 15.4, "from_the_nearest_Si_site_A": 0.91, "Bader_charge_e": -0.86, "moment_muB": 0.01}, "emptiest_Si_site_before_it_was_emptied": {"height_A": 1.31, "neighbours_A": {"Co": [2.23, 2.23, 2.28, 2.3], "Si": [2.5, 2.53, 2.54, 2.62, 2.78]}, "next_atom_beyond_those_A": 3.38, "Voronoi_volume_A3": 12.8}, "nearest_atom_to_that_site_now_A": 2.1, "S_to_that_A": 2.54, "host_atoms_well_off_their_sites": 1, "over_the_lowest_form_eV": {"r²SCAN": 2.27}}, {"form": "G", "S": {"height_A": 1.9, "neighbours_A": {"Co": [2.24, 2.24, 2.28]}, "next_atom_beyond_those_A": 2.55, "Voronoi_volume_A3": 16.6, "from_the_nearest_Si_site_A": 0.17, "Bader_charge_e": -0.69, "moment_muB": -0.0}, "emptiest_Si_site_before_it_was_emptied": {"height_A": 0.01, "neighbours_A": {"Co": [2.25, 2.26, 2.31, 2.32], "Si": [2.42, 2.43, 2.67]}, "next_atom_beyond_those_A": 3.09, "Voronoi_volume_A3": 13.7}, "nearest_atom_to_that_site_now_A": 2.12, "S_to_that_A": 2.42, "host_atoms_well_off_their_sites": 2, "over_the_lowest_form_eV": {"r²SCAN": 2.45}}, {"form": "H", "S": {"height_A": 1.05, "neighbours_A": {"Co": [2.19, 2.22, 2.37, 2.37], "Si": [2.27, 2.61]}, "next_atom_beyond_those_A": 2.86, "Voronoi_volume_A3": 14.0, "from_the_nearest_Si_site_A": 0.37, "Bader_charge_e": -0.94, "moment_muB": 0.0}, "emptiest_Si_site_before_it_was_emptied": {"height_A": 0.07, "neighbours_A": {"Co": [2.33, 2.35, 2.37, 2.4], "Si": [2.46, 2.58, 2.67, 2.9, 2.9, 2.95]}, "next_atom_beyond_those_A": 3.34, "Voronoi_volume_A3": 13.3}, "nearest_atom_to_that_site_now_A": 2.36, "S_to_that_A": 3.04, "host_atoms_well_off_their_sites": 1, "over_the_lowest_form_eV": {"r²SCAN": 2.57}}], "main_hops": [{"hop": 1, "between_forms": ["one that isn't listed", "one that isn't listed"], "atoms_that_move_A": [["Si", 2.55]], "Si_at_the_top": {"height_A": 2.02, "neighbours_A": {"Co": [2.16, 2.25]}, "next_atom_beyond_those_A": 2.61, "Voronoi_volume_A3": 16.3, "Bader_charge_e": 0.42, "moment_muB": 0.01}, "top_over_the_lowest_form_eV": {"r²SCAN": 2.55}}, {"hop": 2, "between_forms": ["D", "G"], "atoms_that_move_A": [["Co", 1.2]], "Co_at_the_top": {"height_A": 1.69, "neighbours_A": {"Si": [2.2, 2.21, 2.36, 2.66, 2.75, 2.8, 2.82, 2.84], "Co": [2.44, 2.59, 2.66, 2.68]}, "next_atom_beyond_those_A": 3.16, "Voronoi_volume_A3": 12.3, "Bader_charge_e": -0.22, "moment_muB": 0.7}, "top_over_its_two_ends_eV": {"r²SCAN": [0.39, 0.11]}, "top_over_the_lowest_form_eV": {"r²SCAN": 2.56}}, {"hop": 3, "between_forms": ["B", "D"], "atoms_that_move_A": [["S", 1.92]], "S_at_the_top": {"height_A": 1.33, "neighbours_A": {"Si": [2.26, 2.58], "Co": [2.47, 2.65]}, "next_atom_beyond_those_A": 2.98, "Voronoi_volume_A3": 18.7, "Bader_charge_e": -0.91, "moment_muB": -0.0}, "top_over_its_two_ends_eV": {"r²SCAN": [0.85, 0.41]}, "top_over_the_lowest_form_eV": {"r²SCAN": 2.57}}, {"hop": 4, "between_forms": ["one that isn't listed", "one that isn't listed"], "atoms_that_move_A": [["S", 1.89]], "S_at_the_top": {"height_A": 1.14, "neighbours_A": {"Co": [2.21, 2.28, 2.42], "Si": [2.5, 2.67]}, "next_atom_beyond_those_A": 3.13, "Voronoi_volume_A3": 17.1, "Bader_charge_e": -0.68, "moment_muB": -0.01}, "top_over_the_lowest_form_eV": {"r²SCAN": 2.58}}, {"hop": 5, "between_forms": ["F", "H"], "atoms_that_move_A": [["S", 2.19]], "S_at_the_top": {"height_A": 0.6, "neighbours_A": {"Co": [2.1, 2.13], "Si": [2.11]}, "next_atom_beyond_those_A": 2.86, "Voronoi_volume_A3": 16.3, "Bader_charge_e": -0.96}, "top_over_its_two_ends_eV": {"r²SCAN": [0.87, 0.57]}, "top_over_the_lowest_form_eV": {"r²SCAN": 3.14}}, {"hop": 6, "between_forms": ["E", "C"], "atoms_that_move_A": [["Si", 2.52], ["Si", 2.46]], "Si_at_the_top": {"height_A": 0.06, "neighbours_A": {"Co": [2.22, 2.26], "Si": [2.31, 2.58]}, "next_atom_beyond_those_A": 2.96, "Voronoi_volume_A3": 16.1, "Bader_charge_e": 0.44, "moment_muB": 0.0}, "top_over_its_two_ends_eV": {"r²SCAN": [0.99, 1.36]}, "top_over_the_lowest_form_eV": {"r²SCAN": 3.25}}], "lowest_route_along_[001]": {"hops_in_a_repeat": 25, "repeat_A": {"[001]": 10.63, "[1-30]": 0.0}, "highest_hop": 4, "migration_barrier_eV": {"r²SCAN": 2.58, "PBEsol": 2.39, "RPBE": 2.24}}, "lowest_route_along_[1-30]": {"hops_in_a_repeat": 16, "repeat_A": {"[001]": 0.0, "[1-30]": 8.4}, "highest_hop": 6, "migration_barrier_eV": {"r²SCAN": 3.25, "PBEsol": 3.08, "RPBE": 2.81}}}], "result": {"in the perfect crystal": {"migration_barrier_eV": {"r²SCAN": 2.08, "PBEsol": 1.86, "RPBE": 1.73}}, "along [001]": {"migration_barrier_eV": {"r²SCAN": 2.58, "PBEsol": 2.39, "RPBE": 2.24}}, "along [1-30]": {"migration_barrier_eV": {"r²SCAN": 3.25, "PBEsol": 3.08, "RPBE": 2.81}}, "segregation_energy_eV_negative_if_bound": {"r²SCAN": -2.47, "PBEsol": -2.3, "RPBE": -2.12}, "easiest_top_over_the_lowest_state_in_the_perfect_crystal_eV": {"r²SCAN": 0.11, "PBEsol": 0.09, "RPBE": 0.12}, "easiest_direction_less_the_perfect_crystal_eV": {"r²SCAN": 0.49, "PBEsol": 0.52, "RPBE": 0.51}, "agreement": "The methods agree on the sign. In r²SCAN, PBEsol and RPBE the migration barrier is higher along the boundary. They span 0.03 eV, or 6% of the largest.", "with_the_segregation_energy_counted": {"about": "That difference plus the segregation energy is the change in the activation energy of the flux that this defect carries, while it's dilute and in equilibrium with the perfect crystal. A strongly bound one soon fills its sites, and then gains less. Another defect may carry more.", "easiest_direction_less_the_perfect_crystal_eV": {"r²SCAN": -1.98, "PBEsol": -1.78, "RPBE": -1.61}, "agreement": "The methods agree on the sign. In r²SCAN, PBEsol and RPBE that flux has a lower activation energy along the boundary. They span 0.37 eV, or 19% of the largest."}, "log10_rates": {"about": "The common logarithm of (kT/h) exp(−E/kT), per second, with that migration barrier as E. The prefactor is assumed, and entropies and correlation are left out, so it may be off by a few powers of ten. It's for a defect that is already there.", "at_100_C": {"easiest direction": {"r²SCAN": -22.0, "PBEsol": -19.4, "RPBE": -17.4, "spread": 4.6}, "perfect crystal": {"r²SCAN": -15.2, "PBEsol": -12.2, "RPBE": -10.5, "spread": 4.7}}, "at_400_C": {"easiest direction": {"r²SCAN": -6.2, "PBEsol": -4.7, "RPBE": -3.6, "spread": 2.6}, "perfect crystal": {"r²SCAN": -2.4, "PBEsol": -0.8, "RPBE": 0.2, "spread": 2.6}}}}, "structures": {"of": "S in place of Si, with one Si vacancy, at the boundary, relaxed in r²SCAN", "cell_A": [[10.6311, 0.0, 0.0], [0.0, 8.4046, 0.0], [0.0, 0.0, 24.8159]], "boundary_at_z_A": 12.41, "symbols": "Co Co Co Co Co Co Co Co Co Co Si Si Si Si Si Si Si Si Si Si Si Si Si Si Si Si Si Si Si Si Co Co Co Co Co Co Co Co Co Co Co Co Co Co Co Co Co Co Co Co Co Co Co Co Co Co Co Co Co Co Co Co Co Co Co Co Co Co Co Co Co Co Co Co Co Co Co Co Si Si Si Si Si Si Si Si Si Si Si Si Si Si Si Si Si Si Si Si Si Si Si Si Si Si Si Si Si Si Si Si Si Si Si Si Si Si Si Si Si Si Si Si Si Si Si Si Si Si Si Si Si Si Si Si Si Si Si Si Si Si Si Si Si Si Si Si Si Si Si Si Si Si Si Si Si Si Si Si Si Si Si Si Si Si Si Si Si Si Si Si Si Si S", "lowest_form_A": [[2.72, 0.79, 0.03], [8.02, 0.85, 0.06], [5.47, 6.51, 1.22], [7.83, 4.4, 1.83], [2.63, 4.32, 1.97], [8.08, 4.06, 22.85], [5.45, 6.57, 23.54], [0.08, 6.29, 23.7], [10.61, 3.74, 24.37], [4.04, 4.79, 24.64], [3.66, 7.07, 0.01], [0.06, 6.96, 0.96], [9.3, 2.71, 1.14], [1.3, 2.67, 1.15], [3.94, 2.69, 1.15], [6.72, 2.5, 1.17], [1.42, 0.26, 1.95], [9.24, 0.24, 1.96], [4.04, 0.05, 1.97], [6.64, 0.03, 1.98], [1.36, 8.12, 22.98], [9.35, 8.11, 22.99], [9.25, 2.19, 23.51], [1.4, 2.17, 23.52], [6.73, 2.35, 23.58], [3.94, 2.54, 23.59], [6.38, 4.64, 24.62], [8.87, 5.31, 24.75], [1.8, 5.15, 24.79], [7.25, 7.15, 24.79], [5.31, 1.78, 2.73], [10.61, 1.85, 2.81], [2.66, 7.72, 3.63], [7.99, 7.73, 3.68], [10.6, 5.19, 4.45], [5.31, 5.14, 4.6], [7.94, 2.67, 5.34], [2.66, 2.63, 5.37], [10.62, 0.15, 6.15], [5.29, 0.16, 6.24], [2.67, 5.99, 6.99], [7.96, 6.04, 7.03], [0.0, 3.55, 7.89], [5.3, 3.43, 8.02], [2.44, 0.86, 8.84], [8.02, 0.99, 8.82], [0.1, 7.25, 9.52], [5.29, 6.81, 9.62], [8.2, 4.5, 10.35], [2.55, 4.36, 10.4], [5.28, 1.9, 11.04], [10.63, 2.08, 11.52], [-0.08, 4.75, 11.96], [6.59, 3.65, 12.2], [7.92, 7.68, 12.43], [2.67, 7.51, 12.47], [5.17, 1.84, 13.55], [2.76, 3.95, 14.22], [8.03, 4.09, 14.35], [5.32, 6.62, 15.12], [0.02, 6.62, 15.16], [7.96, 0.73, 16.0], [2.64, 0.7, 16.04], [0.03, 3.24, 16.82], [5.33, 3.28, 16.93], [2.68, 5.76, 17.7], [7.97, 5.79, 17.73], [0.01, 8.28, 18.56], [5.32, 8.28, 18.59], [7.98, 2.4, 19.42], [2.66, 2.38, 19.41], [10.62, 4.88, 20.21], [5.32, 4.9, 20.32], [8.03, 7.48, 21.15], [2.67, 7.45, 21.16], [10.63, 1.37, 21.96], [5.32, 1.63, 22.03], [2.46, 4.04, 22.77], [9.25, 6.0, 2.78], [1.36, 5.99, 2.82], [3.99, 5.96, 2.89], [6.66, 6.0, 3.02], [9.23, 3.53, 3.62], [6.61, 3.48, 3.66], [1.35, 3.5, 3.67], [3.98, 3.47, 3.68], [1.32, 0.99, 4.49], [4.0, 0.98, 4.51], [6.61, 0.98, 4.53], [9.29, 1.02, 4.5], [1.32, 6.86, 5.3], [3.99, 6.87, 5.35], [9.29, 6.87, 5.34], [6.63, 6.88, 5.38], [1.31, 4.34, 6.15], [9.29, 4.35, 6.17], [4.0, 4.28, 6.25], [6.62, 4.31, 6.27], [9.29, 1.86, 7.04], [1.3, 1.83, 7.04], [3.91, 1.77, 7.12], [6.67, 1.81, 7.08], [1.36, 7.66, 7.7], [9.26, 7.75, 7.8], [3.96, 7.7, 7.94], [6.63, 7.72, 7.92], [9.39, 5.34, 8.66], [1.32, 5.26, 8.68], [6.68, 5.18, 8.71], [3.95, 5.16, 8.7], [9.36, 2.7, 9.6], [3.78, 2.61, 9.54], [1.25, 2.66, 9.62], [6.79, 2.82, 9.69], [3.93, 0.15, 10.55], [6.59, 0.09, 10.38], [9.28, 0.36, 10.66], [1.39, 0.33, 10.85], [1.37, 6.22, 11.07], [9.27, 6.34, 11.05], [3.92, 6.02, 11.17], [6.7, 5.95, 11.17], [4.18, 3.68, 12.18], [1.68, 3.41, 12.32], [8.8, 3.35, 12.28], [1.48, -0.24, 14.32], [7.01, 1.38, 12.38], [1.32, 5.72, 13.53], [9.3, 5.81, 13.53], [6.69, 5.73, 13.55], [3.93, 5.85, 13.58], [9.16, 8.18, 14.35], [6.54, 8.37, 14.34], [4.0, 8.39, 14.27], [1.44, 2.45, 15.27], [9.22, 2.46, 15.29], [6.61, 2.46, 15.2], [4.0, 2.39, 15.35], [1.38, 4.92, 16.01], [4.0, 4.92, 16.03], [9.3, 4.95, 16.05], [6.66, 4.95, 16.06], [9.31, 7.45, 16.88], [6.62, 7.45, 16.88], [4.02, 7.45, 16.86], [1.33, 7.43, 16.89], [9.3, 1.56, 17.72], [6.65, 1.56, 17.73], [1.34, 1.55, 17.73], [4.0, 1.55, 17.75], [9.3, 4.07, 18.52], [1.34, 4.07, 18.54], [6.66, 4.1, 18.59], [3.99, 4.08, 18.6], [1.35, 6.59, 19.41], [9.31, 6.6, 19.41], [6.66, 6.6, 19.45], [3.99, 6.59, 19.45], [9.3, 0.71, 20.22], [1.36, 0.68, 20.24], [6.64, 0.73, 20.27], [4.01, 0.72, 20.29], [1.28, 3.16, 21.06], [9.33, 3.18, 21.08], [3.93, 3.25, 21.1], [6.69, 3.25, 21.11], [1.32, 5.75, 21.84], [6.73, 5.72, 21.89], [9.33, 5.73, 21.91], [3.96, 5.67, 22.04], [6.66, 8.32, 22.75], [4.03, 8.32, 22.78], [10.62, 1.37, 13.53]], "top_of_the_easiest_route_A": [[2.72, 0.79, 0.03], [8.02, 0.85, 0.06], [5.47, 6.51, 1.22], [7.83, 4.4, 1.83], [2.63, 4.32, 1.97], [8.08, 4.06, 22.85], [5.45, 6.57, 23.54], [0.08, 6.29, 23.7], [10.61, 3.74, 24.37], [4.04, 4.79, 24.64], [3.66, 7.07, 0.01], [0.06, 6.96, 0.96], [9.3, 2.71, 1.14], [1.3, 2.67, 1.15], [3.94, 2.69, 1.15], [6.72, 2.5, 1.17], [1.42, 0.26, 1.95], [9.24, 0.24, 1.96], [4.04, 0.05, 1.97], [6.64, 0.03, 1.98], [1.36, 8.12, 22.98], [9.35, 8.11, 22.99], [9.25, 2.19, 23.51], [1.4, 2.17, 23.52], [6.73, 2.35, 23.58], [3.94, 2.54, 23.59], [6.38, 4.64, 24.62], [8.87, 5.31, 24.75], [1.8, 5.15, 24.79], [7.25, 7.15, 24.79], [5.32, 1.78, 2.72], [10.61, 1.85, 2.81], [2.66, 7.72, 3.64], [8.0, 7.72, 3.68], [10.6, 5.19, 4.44], [5.31, 5.14, 4.58], [7.95, 2.66, 5.32], [2.68, 2.64, 5.35], [10.64, 0.13, 6.18], [5.31, 0.14, 6.22], [2.67, 6.02, 7.03], [7.98, 6.02, 7.04], [0.03, 3.53, 7.8], [5.34, 3.48, 7.98], [2.62, 0.94, 8.8], [7.97, 0.96, 8.75], [0.0, 7.04, 9.56], [5.34, 6.76, 9.64], [8.22, 4.28, 10.42], [2.56, 4.34, 10.46], [5.2, 1.85, 11.17], [10.48, 2.13, 11.3], [0.05, 4.66, 11.95], [6.57, 3.64, 12.26], [7.87, 7.48, 12.35], [2.61, 7.56, 12.46], [5.09, 2.0, 13.6], [2.79, 4.02, 14.24], [8.0, 4.12, 14.4], [5.29, 6.62, 15.17], [0.05, 6.55, 15.21], [7.87, 0.7, 15.78], [2.62, 0.71, 16.08], [0.01, 3.21, 16.83], [5.3, 3.3, 16.97], [2.68, 5.76, 17.73], [7.98, 5.8, 17.76], [-0.04, 8.29, 18.52], [5.33, 8.29, 18.61], [7.97, 2.38, 19.36], [2.64, 2.38, 19.43], [10.61, 4.88, 20.21], [5.32, 4.91, 20.33], [8.04, 7.49, 21.16], [2.65, 7.45, 21.16], [10.62, 1.37, 21.95], [5.32, 1.63, 22.03], [2.45, 4.04, 22.77], [9.26, 6.0, 2.78], [1.36, 5.99, 2.82], [3.98, 5.96, 2.88], [6.67, 6.0, 3.01], [9.24, 3.53, 3.62], [6.62, 3.48, 3.66], [1.35, 3.5, 3.67], [3.99, 3.47, 3.67], [1.32, 0.99, 4.5], [4.01, 0.97, 4.5], [6.62, 0.97, 4.51], [9.32, 1.0, 4.51], [1.33, 6.86, 5.33], [3.99, 6.86, 5.35], [9.3, 6.87, 5.36], [6.65, 6.86, 5.38], [1.34, 4.36, 6.13], [9.3, 4.35, 6.15], [4.0, 4.3, 6.24], [6.64, 4.32, 6.24], [9.29, 1.82, 7.0], [1.35, 1.81, 7.03], [3.98, 1.8, 7.08], [6.65, 1.81, 7.06], [1.35, 7.7, 7.83], [9.28, 7.73, 7.85], [4.0, 7.68, 7.9], [6.63, 7.68, 7.94], [9.36, 5.22, 8.67], [1.31, 5.22, 8.69], [6.74, 5.13, 8.74], [3.95, 5.15, 8.72], [9.33, 2.63, 9.4], [3.92, 2.68, 9.54], [1.29, 2.68, 9.53], [6.7, 2.71, 9.73], [4.01, 0.07, 10.38], [6.65, 0.12, 10.46], [9.25, 0.26, 10.59], [1.27, 0.3, 10.6], [1.39, 6.22, 11.1], [9.24, 6.19, 11.09], [3.9, 6.05, 11.18], [6.69, 5.78, 11.19], [4.24, 3.8, 12.24], [1.75, 3.08, 12.33], [8.84, 3.29, 12.47], [3.35, 1.26, 12.38], [10.53, 1.41, 13.35], [1.34, 5.71, 13.54], [9.35, 5.71, 13.54], [6.66, 5.7, 13.58], [3.92, 5.94, 13.59], [9.25, 8.07, 14.28], [1.42, 8.18, 14.37], [4.0, 8.4, 14.39], [1.36, 2.42, 15.16], [9.27, 2.45, 15.19], [6.6, 2.57, 15.25], [3.93, 2.43, 15.41], [1.4, 4.88, 16.02], [4.0, 4.96, 16.06], [9.29, 4.93, 16.08], [6.65, 4.99, 16.1], [9.26, 7.46, 16.82], [6.62, 7.46, 16.87], [4.0, 7.46, 16.92], [1.32, 7.41, 16.9], [9.24, 1.53, 17.62], [6.64, 1.54, 17.66], [1.32, 1.55, 17.75], [3.99, 1.56, 17.78], [9.3, 4.06, 18.52], [1.33, 4.06, 18.54], [6.65, 4.12, 18.61], [3.97, 4.09, 18.64], [1.32, 6.6, 19.4], [9.31, 6.6, 19.43], [6.66, 6.61, 19.47], [3.99, 6.6, 19.46], [9.3, 0.72, 20.2], [1.33, 0.67, 20.22], [6.64, 0.73, 20.28], [4.0, 0.73, 20.3], [1.27, 3.16, 21.06], [9.32, 3.17, 21.06], [3.92, 3.26, 21.11], [6.7, 3.24, 21.1], [1.32, 5.75, 21.84], [6.74, 5.72, 21.9], [9.33, 5.73, 21.91], [3.95, 5.68, 22.05], [6.66, 8.32, 22.75], [4.02, 8.32, 22.78], [6.93, 9.18, 13.54]]}, "run_times": ["search for forms and paths on the learned potential PET-MAD (173 atoms): 14,148 s on 16 vCPUs (AMD EPYC).", "r²SCAN relaxations of forms, paths and saddles in the DFT code, 106 runs (95 to 173 atoms): 212 to 3,833 s each on 8 vCPUs (AMD EPYC, AMD EPYC 9755, Intel Xeon, Intel Xeon 6975P-C).", "search for forms and paths on the learned potential PET-MAD, 14 runs (95 to 173 atoms): 4 to 1,380 s each on 8 vCPUs (AMD EPYC, Intel Xeon).", "r²SCAN single point, with a search for lower electronic states, in the DFT code, 14 runs (173 atoms): 46 to 83 s each on one H100.", "PBEsol stresses of the perfect crystal, for its lattice, in the DFT code (3 atoms): 6 s on 16 vCPUs (AMD EPYC).", "PBEsol single point, with a search for lower electronic states, in the DFT code, 4 runs (173 atoms): 23 to 37 s each on one H100.", "RPBE stresses of the perfect crystal, for its lattice, in the DFT code (3 atoms): 6 s on 16 vCPUs (AMD EPYC).", "RPBE single point, with a search for lower electronic states, in the DFT code, 4 runs (173 atoms): 22 to 28 s each on one H100.", "r²SCAN single point, with a search for lower electronic states, in the DFT code (174 atoms): 42 s on one H200.", "PBEsol single point, with a search for lower electronic states, in the DFT code (174 atoms): 25 s on one H200.", "RPBE single point, with a search for lower electronic states, in the DFT code (174 atoms): 19 s on one H200.", "r²SCAN single point, with a search for lower electronic states, in the DFT code, 4 runs (95 to 96 atoms): 340 to 771 s each on 8 vCPUs (AMD EPYC, AMD EPYC 9755, Intel Xeon).", "PBEsol single point, with a search for lower electronic states, in the DFT code, 4 runs (95 to 96 atoms): 149 to 298 s each on 8 vCPUs (AMD EPYC, Intel Xeon).", "RPBE single point, with a search for lower electronic states, in the DFT code, 4 runs (95 to 96 atoms): 137 to 380 s each on 8 vCPUs (AMD EPYC, Intel Xeon)."]}